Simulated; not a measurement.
{"formula": "ZrRh4Si2", "space_group": "Pnma", "property": "orbital make-up of the electronic states", "method": {"name": "r²SCAN, with Löwdin's projections of the states", "program": "our DFT code", "known_error": "In our tests on 61 crystals, our DFT code and VASP agreed within 0.05 eV on a centre and 1 point on a share nine times in ten, but another choice of orbitals often changes a share by 10 to 60% of itself, and typically moves a centre by 0.1 eV, or by 0.3 for an early metal's d and 0.7 for a metal's p."}, "notes": ["Our DFT code projects the states on free atoms' orbitals, made orthogonal by Löwdin's method, and our own script averages over energy, so counts and shares are approximate.", "A shell's centre is the mean energy of the middle 80% of its filled states, over all its element's atoms, and its marks are the means around their 10% and 90% points. Its count includes its share of the bonds, so a formally empty shell has one too.", "Energies are from the Fermi level, and states are counted down to −12 eV, or −17 for Zr 4d and Si 3p. A shell may have gaps between its marks, so its centre is a mean and needn't be a level. Weight in a distant band can pull a mark far out, and the centre too.", "Densities of states are of both spins, and are converged to about 5%, except beside narrow peaks and in dips. Those at the Fermi level are averaged over about 0.1 eV, so beside a steep edge they take in its tail.", "The rest of the states lies in shells that aren't named, such as most elements' outer s, or in no orbital, as between the atoms. Most metals' empty p shells aren't projected on, so their neighbours' counts and shares take in part of that weight."], "structure": {"cell": {"a": 11.172, "b": 4.044, "c": 8.816}, "sites": [["Zr", "4c", 0.1749, 0.25, 0.1459], ["Rh", "4c", 0.1591, 0.25, 0.4914], ["Rh", "4c", 0.2349, 0.25, 0.8059], ["Rh", "4c", 0.4409, 0.25, 0.171], ["Rh", "4c", 0.5008, 0.25, 0.6142], ["Si", "4c", 0.3617, 0.25, 0.4142], ["Si", "4c", 0.4418, 0.25, 0.8828]], "relaxed_in": "r²SCAN", "starting_structure": "a guess, made by putting other elements into another crystal's structure, and relaxing or resizing it with learned potentials"}, "values": {"filled_shells": {"Zr 4d": {"electrons_per_atom": 2.9, "centre_eV": -3.14, "lower_mark_eV": -6.6, "upper_mark_eV": -0.6}, "Rh 4d": {"electrons_per_atom": 8.4, "centre_eV": -3.22, "lower_mark_eV": -5.6, "upper_mark_eV": -1.2}, "Si 3p": {"electrons_per_atom": 2.7, "centre_eV": -4.69, "lower_mark_eV": -6.5, "upper_mark_eV": -1.5}}, "states_at_the_fermi_level_per_eV_per_atom": 0.45, "mean_states_per_eV_per_atom_in_ranges_from_the_fermi_level": {"−1.5 to 0 eV": 0.56, "−0.3 to 0 eV": 0.37, "0 to 0.3 eV": 0.33, "0 to 1.5 eV": 0.5}, "shares_at_the_fermi_level_percent": {"Rh 4d": 55, "Zr 4d": 21, "Si 3p": 13, "the rest": 11}, "states_at_the_fermi_level_per_eV_per_atom_of_its_element": {"Zr 4d": 0.67, "Rh 4d": 0.43, "Si 3p": 0.2}}, "ground_state": {"method": "r²SCAN", "program": "our DFT code", "energy_above_hull_meV_per_atom": 0, "magnetic_order": "none"}, "notes_on_the_results": {"notes": ["Within 1.5 eV of the Fermi level the density of states, per eV and atom and averaged over about 0.1 eV, is highest (0.94) at the lower end of that range. Within 1.5 eV of the Fermi level it is lowest (0.29) at +0.20 eV."]}, "run_times": {"this_property": ["Our DFT code, r²SCAN single point with density of states (28 atoms, 144 k-points, 768-point k-mesh for the density of states): 75 s on 16 vCPUs (AMD EPYC)."]}}